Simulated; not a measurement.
{"formula": "K5CuPoO2", "space_group": "P4/mmm", "property": "phonon spectrum", "method": {"name": "harmonic phonons by finite displacements in r²SCAN+rVV10", "program": "The DFT code for the forces and phonopy 4.13 for the interpolation, with our own scripts for the force constants and sums", "known_error": "In our tests of r²SCAN on insulators without moments, the highest optical frequency at Γ, without any longitudinal shift, was typically 1.3% from the measured one (91 crystals) and the entropy at 298 K 1.2% (62), with nine in ten within about 6 and 4%, but one soft polar mode was 30% too low."}, "notes": ["The force constants are from frozen waves at 6 distinct wavevectors, on a superlattice that is at least 10 Å across.", "The LO–TO splitting is from Born charges and ε∞ found by perturbation theory with r²SCAN.", "The optical frequencies at Γ are without the shift of the longitudinal modes.", "The sums over the modes are given whether or not the crystal survives to each temperature, and leave out anharmonicity and thermal expansion.", "An instability between the calculated wavevectors could be missed, as could a weak one to a uniform strain.", "The Debye temperature is that of a Debye spectrum with the same mean frequency, and can lie far from the usual one, which rests on the sound waves.", "The dispersion's lines are in the reciprocal axes of the conventional cell, and run from Γ up to the wave that doubles the primitive cell. A point with * is interpolated, which is least sure for the lowest branches, and can make a real mode imaginary. At ζ = 0 the longitudinal modes have their shift for that direction.", "The vibrations are calculated without spin–orbit coupling, which can shift them with such heavy atoms.", "The remaining notes are on the crystal's structure and ground state.", "Nearly all the compounds of Po from which the hull is built are copies of like elements' compounds, so a missing competing phase is likelier than usual.", "r²SCAN+rVV10 puts Cu's and Ag's filled d levels too high, so such a compound's gap is typically 0.6 to 1.1 eV too narrow, and can close."], "structure": {"cell": {"a": 5.38, "c": 8.927}, "sites": [["K", "1a", 0, 0, 0], ["K", "4i", 0, 0.5, 0.2714], ["Cu", "1b", 0, 0, 0.5], ["Po", "1c", 0.5, 0.5, 0], ["O", "2g", 0, 0, 0.3004]], "relaxed_in": "r²SCAN+rVV10", "starting_structure": "a guess, made by putting other elements into another crystal's structure, with its cell estimated from like compounds, by learned potentials and a fit to DFT's volumes"}, "values": {"has_imaginary_modes": false, "highest_frequency_cm-1": 681, "optical_frequencies_at_gamma_cm-1": [65, 65, 72, 72, 80, 86, 94, 94, 106, 115, 115, 123, 125, 125, 136, 152, 161, 161, 211, 211, 264, 264, 618, 634], "highest_longitudinal_frequency_at_gamma_cm-1": 676, "frequencies_at_zone_boundary_cm-1": {"Z": [21, 21, 48, 55, 55, 78, 78, 81, 91, 93, 93, 102, 105, 105, 136, 137, 137, 151, 158, 158, 168, 211, 211, 264, 264, 613, 681], "R": [43, 44, 51, 69, 72, 74, 92, 100, 102, 103, 103, 104, 112, 127, 127, 128, 130, 131, 151, 154, 182, 212, 248, 264, 281, 607, 642], "X": [43, 45, 55, 60, 64, 79, 97, 97, 104, 105, 105, 106, 106, 113, 119, 119, 124, 152, 158, 167, 171, 212, 230, 264, 290, 612, 632], "M": [52, 54, 54, 68, 71, 84, 84, 90, 92, 92, 112, 112, 122, 126, 128, 129, 138, 138, 140, 186, 188, 232, 232, 282, 282, 611, 628], "A": [52, 52, 54, 69, 70, 76, 76, 99, 99, 118, 121, 122, 122, 126, 128, 129, 129, 132, 135, 170, 196, 231, 231, 283, 283, 604, 641]}, "dispersion_cm-1": {"(ζ, 0, 0)": {"ζ = 0": [0, 0, 0, 65, 66, 72, 72, 80, 86, 94, 94, 106, 115, 123, 125, 125, 136, 139, 152, 161, 168, 211, 211, 264, 286, 618, 634], "ζ = 1/4*": [24, 28, 47, 63, 73, 81, 85, 87, 90, 91, 97, 110, 112, 119, 119, 127, 131, 147, 158, 160, 168, 211, 220, 264, 288, 615, 633], "ζ = 1/2": [43, 45, 55, 60, 64, 79, 97, 97, 104, 105, 105, 106, 106, 113, 119, 119, 124, 152, 158, 167, 171, 212, 230, 264, 290, 612, 632]}, "(ζ, ζ, 0)": {"ζ = 0": [0, 0, 0, 65, 66, 72, 72, 80, 86, 94, 94, 106, 115, 123, 125, 125, 136, 139, 152, 161, 168, 211, 211, 264, 286, 618, 634], "ζ = 1/4*": [35, 40, 53, 76, 77, 79, 85, 89, 89, 95, 97, 106, 114, 127, 128, 129, 131, 145, 149, 163, 176, 218, 224, 272, 285, 613, 631], "ζ = 1/2": [52, 54, 54, 68, 71, 84, 84, 90, 92, 92, 112, 112, 122, 126, 128, 129, 138, 138, 140, 186, 188, 232, 232, 282, 282, 611, 628]}, "(0, 0, ζ)": {"ζ = 0": [0, 0, 0, 65, 65, 72, 72, 81, 86, 94, 94, 106, 115, 115, 125, 125, 136, 146, 161, 161, 176, 211, 211, 264, 264, 618, 676], "ζ = 1/4*": [14, 14, 33, 60, 60, 76, 76, 81, 88, 93, 93, 104, 109, 109, 132, 132, 135, 148, 160, 160, 173, 211, 211, 264, 264, 615, 679], "ζ = 1/2": [21, 21, 48, 55, 55, 78, 78, 81, 91, 93, 93, 102, 105, 105, 136, 137, 137, 151, 158, 158, 168, 211, 211, 264, 264, 613, 681]}}, "density_of_states": {"bin_width_cm-1": 40, "percent_of_modes": [3, 19, 27, 23, 6, 7, 5, 3, 0, 0, 0, 0, 0, 0, 0, 6, 2]}, "mean_frequency_cm-1": 164, "mean_frequency_by_element_cm-1": {"K": 116, "Cu": 176, "Po": 56, "O": 333}, "debye_temperature_of_the_mean_frequency_K": 315, "widest_gap_cm-1": 314, "branch_groups": [{"branches": 21, "range_cm-1": [0, 196], "kinetic_energy_percent": {"K": 69, "Po": 14, "Cu": 12}}, {"branches": 2, "range_cm-1": [211, 248], "kinetic_energy_percent": {"O": 83, "K": 17}}, {"branches": 2, "range_cm-1": [264, 290], "kinetic_energy_percent": {"O": 88}}, {"branches": 1, "range_cm-1": [604, 618], "kinetic_energy_percent": {"O": 99}}, {"branches": 1, "range_cm-1": [628, 681], "kinetic_energy_percent": {"O": 69, "Cu": 31}}], "zero_point_energy_meV_per_atom": 30.5, "vibrational_free_energy_meV_per_atom": {"50 K": 30, "100 K": 24, "200 K": 0, "298 K": -34, "600 K": -183, "1000 K": -439}, "vibrational_entropy_J_per_K_mol_atoms": {"50 K": 5.9, "100 K": 15.6, "200 K": 29.2, "298 K": 38.2, "600 K": 54.9, "1000 K": 67.5}, "isochoric_heat_capacity_J_per_K_mol_atoms": {"50 K": 10.1, "100 K": 17.4, "200 K": 21.7, "298 K": 23.1, "600 K": 24.4, "1000 K": 24.7}, "isochoric_specific_heat_at_298_K_J_per_g_K": 0.416, "mean_on_site_force_constant_N_per_m": {"K": 35, "Cu": 218, "Po": 45, "O": 138}, "rms_displacement_along_one_axis_at_298_K_Å": {"K": 0.152, "Cu": 0.116, "Po": 0.134, "O": 0.13}, "rms_displacement_along_one_axis_at_0_K_Å": {"K": 0.065, "Cu": 0.049, "Po": 0.041, "O": 0.068}, "rms_displacement_by_axis_at_298_K_Å": {"K": {"c": 0.157, "perpendicular to c": 0.15}, "Cu": {"c": 0.112, "perpendicular to c": 0.118}, "Po": {"c": 0.138, "perpendicular to c": 0.132}, "O": {"c": 0.116, "perpendicular to c": 0.137}}}, "ground_state": {"method": "r²SCAN+rVV10", "program": "dft", "energy_above_hull_meV_per_atom": 0, "magnetic_order": "none"}, "notes_on_the_results": {"notes": ["The zone's boundary is listed only where a wave doubles the cell. The softest mode there has 58% of its kinetic energy on Po and 37% on K, and moves the atoms mostly perpendicular to c. Po moves furthest."]}, "run_times": {"this_property": ["r²SCAN+rVV10 single point (9 atoms, 128 k-points): 92 s on 4 vCPUs (Intel Xeon).", "r²SCAN+rVV10 single point, 31 runs: from 58 s (9 atoms, 128 k-points) to 5.0 min (18 atoms, 64 k-points) on 16 vCPUs, summing to 93 min.", "r²SCAN DFPT permittivity and Born charges with their ground state (9 atoms, 96 k-points, 384-point k-mesh for the field's response in a reduced basis, 864-point k-mesh for the sum of the electric susceptibility): 2.8 min on 16 vCPUs (Intel Xeon).", "phonopy, phonon spectrum and thermal properties from given force constants (9 atoms): 3 s on 4 vCPUs (AMD EPYC).", "phonopy, phonon density of states from given force constants (9 atoms): 2 s on 4 vCPUs (AMD EPYC).", "phonopy, phonon dispersion from given force constants (9 atoms): 2 s on 4 vCPUs (AMD EPYC).", "Together these used 26 vCPU-hours."]}}